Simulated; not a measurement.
{"formula": "Y2AuSn3", "space_group": "Fmmm", "property": "Bader charges", "method": {"name": "r²SCAN, with Bader's analysis of the density", "program": "our DFT code", "known_error": "In our tests on over 100 crystals, our DFT code's and VASP's mean charges of an element differed by 0.01 e in the median, and by about 0.3 e at most, in perchlorates, where our DFT code's match a calculation with all the electrons."}, "notes": ["A Bader charge is not an oxidation state: in a salt it's usually smaller, and in an alloy it also counts how the atoms share the space.", "Our own script averages the atoms' charges, and gives any maximum of the density on a bond between two like atoms of a non-metal or metalloid to those atoms.", "Electrons between the atoms, as in an electride, count as an atom's unless the density has a maximum there.", "The values leave out spin–orbit coupling."], "structure": {"cell": {"a": 9.656, "b": 8.095, "c": 15.768}, "sites": [["Y", "8f", 0.25, 0.25, 0.25], ["Y", "8h", 0, 0.2455, 0], ["Au", "8i", 0, 0, 0.331], ["Sn", "8i", 0, 0, 0.1646], ["Sn", "16n", 0.263, 0, 0.0874]], "relaxed_in": "r²SCAN", "starting_structure": "a guess, made by putting other elements into a known structure and scaling its cell"}, "values": {"mean_charges_e": {"Y": 1.63, "Au": -1.26, "Sn": -0.66}, "mean_basin_volumes_Å3": {"Y": 18.0, "Au": 28.8, "Sn": 29.7}}, "ground_state": {"method": "r²SCAN", "program": "our DFT code", "energy_above_hull_meV_per_atom": 253, "magnetic_order": "none"}, "notes_on_the_results": {"notes": ["The remaining notes are on the crystal's structure and ground state.", "Started from a learned potential's guess instead, DFT relaxes the crystal into another form, with space group Fmmm and 24.77 Å³ per atom, which is 6 meV per atom lower, and which the energy above the hull doesn't count."]}, "run_times": {"this_property": ["Our DFT code, r²SCAN single point with Bader charges (12 atoms, 288 k-points): 16 s on 16 vCPUs (AMD EPYC)."]}}